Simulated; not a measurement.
{"material": "P4₂/mnm IrO₂(110) on R-3m GeSb₂Te₄(0001)", "family": "metals on semiconductors and insulators", "design": {"substrate": "GeSb2Te4", "film": "IrO2", "fit": 1}, "method": "One abrupt interface between two stoichiometric slabs in vacuum, at 0 K, with the film strained to the substrate. Indices are on the axes of each space group's standard setting. Each crystal was relaxed beforehand in r²SCAN+rVV10 in VASP. The learned potential PET-MAD ranked its faces and endings, and with D3 chose the arrangement, and but for magnetic metals and some other magnets set the film's thinning and inner displacements and each slab's far face, which DFT holds as they are. r²SCAN+rVV10 in our DFT code (PAW, 480 eV, dipole correction) relaxed up to 6 Å on each side of the interface, and the same atoms of each slab alone, for up to three pairs of endings. The values are those of the pair with the highest work of separation less the cost of its two cuts, which is the potential's less what the bare slabs gain in DFT. Band edges are those of the unstrained bulk crystals in HSE06, plus any spin–orbit shift, lined up by the atoms' potentials in each slab's middle, and followed to the interface along any field there. The spin–orbit shifts of GeSb₂Te₄ are HSE06's own, on that build. They're how far the whole zone's edges move, against the mean potential, when the coupling is turned on.", "check_against_measurements": {"summary": "The barriers were compared with published measurements on 249 pairs, whatever face was measured and with a pair's two barriers related by its measured gap, and were 0.45 eV off for electrons and 0.53 for holes (root mean square), with the largest misses on wide gaps. Their differences between two substrates under one metal beat predicting none, though for electrons only narrowly without the gaps of over 5 eV, but those between two metals on one substrate didn't: they were 0.44 eV off against 0.38, though 70% of those measured at 0.2 eV or more had the right sign. The works were compared with those of 62 pairs, mostly from liquid drops on ceramics or glass and then raised by 28% (the median by which the solid metals' calculated surface energies exceed their liquids' measured surface tensions), and were 0.76 J/m² too high on average, most of all on nitrides, SiC and diamond, and their differences were worse than predicting none (1.04 against 0.54 J/m²). The dipole is unchecked. Where two metals' barriers were calculated to differ by 0.65 eV or more, the measured difference was typically a third of that, so a ranking of metals is the calculation's, and may not hold in real contacts. The 25 electron barriers that were calculated at 0.6 eV or less, with 1.5 eV or more for holes, were 0.5 eV too low on average. About a fifth of the library was added after this comparison: most of its magnets, ordered alloys and semimetals, every crystal of over 24 atoms, and those with Pr, Nd or a noble gas. Eleven electron barriers with those metals, seven of them Cr's, were then 0.77 eV off, or 0.43 without Cr on BN, which was 2.2 eV too low. Three more were stopped unfinished.", "properties": {"electron barrier": {"bar": "missed, with an error in a change of substrate of 0.63 eV, against a bar of 0.40 and 1.31 for predicting no change", "least_change_taken_as_resolved": "0.65 eV"}, "hole barrier": {"bar": "missed, with an error in a change of substrate of 0.80 eV, against a bar of 0.40 and 1.71 for predicting no change", "least_change_taken_as_resolved": "0.8 eV"}}, "failed": {"a barrier's change between two metals on one substrate": "an error of 0.44 eV, against a bar of 0.40 and 0.38 for predicting no change", "work of separation": "an error in a change of 1.04 J/m², against a bar of 0.45 and 0.54 for predicting no change"}}, "known_limit": "Against measurements of liquid metals on crystals with a gap, this method's works of separation did worse than predicting no change. They are those of ideal, clean faces, and can be many times the measured ones, above all on diamond, SiC and nitrides. Our DFT code often warns that a k-mesh, which is shifted off Γ, lacks the crystal's symmetry. For 107 bulk crystals with that warning, the HSE06 gaps were within 0.1 eV of VASP's. Its effect on the slabs is untested.", "warnings": ["GeSb₂Te₄ is a small ordered cell, which stands for a crystal whose mixed atoms are usually disordered. Its gap and band edges may differ from a random one's by a few tenths of an eV.", "Nothing tests how far the two crystals would react in time, or whether this interface could be grown. Other faces, endings or oxygen contents can give very different values."], "caution": "Some of these results are doubtful; see the notes after them.", "substrate": {"formula": "GeSb2Te4", "space_group": "R-3m", "lattice_lengths_A": [4.26, 4.26, 41.25], "face": "(0001)", "cells_in_the_ending": 1, "outer_planes_before_relaxing": "Te, Sb at 1.7 Å", "on_the_relaxed_bare_face": "each element's outermost atom lies at a depth of 0.0 Å for Te, 1.7 Å for Sb and 5.4 Å for Ge", "hse06_gap_eV": 0.12, "r2scan_rvv10_gap_without_spin_orbit_coupling_eV": 0.31, "spin_orbit_coupling_included": true, "bare_ionisation_energy_eV": 4.6, "bare_electron_affinity_eV": 4.47}, "film": {"formula": "IrO2", "space_group": "P4_2/mnm", "lattice_lengths_A": [4.47, 4.47, 3.159], "face": "(110)", "cells_in_the_ending": 1, "outer_planes_before_relaxing": "O, Ir₂O₂ at 1.2 Å, O at 2.4 Å", "on_the_relaxed_bare_face": "each element's outermost atom lies at a depth of 0.0 Å for O and 1.2 Å for Ir", "note": "The lattice lengths are the unstrained crystal's, and the bare levels the strained film's.", "bare_work_function_eV": 6.01}, "fit": "5 cells of IrO₂(110) on 6 of GeSb₂Te₄(0001), with [1-1-2] along [1-210], in 94.3 Å² and 204 atoms; the film is strained by −0.9% and −4.7% in the plane and +1.3% along its normal", "values": {"electron_barrier_eV": 0.12, "hole_barrier_eV": 0.0, "work_of_separation_J_per_m2": 0.89, "shortest_distance_across_A": 2.04, "interface_dipole_eV": 1.41}, "standard_errors": {"electron_barrier_eV": 0.2, "hole_barrier_eV": 0.2, "interface_dipole_eV": 0.2}, "definitions": {"electron_barrier_eV": "The substrate's conduction edge less the Fermi level.", "hole_barrier_eV": "The Fermi level less the substrate's valence edge.", "work_of_separation_J_per_m2": "The energy to part the interface into two relaxed slabs, with the film still strained.", "shortest_distance_across_A": "The shortest distance between an atom of the substrate and one of the film.", "interface_dipole_eV": "How far joining raises the film's levels against the substrate's, from where a common vacuum level puts them.", "standard_errors": "Rough allowances for tied endings, a field in a slab, charge in r²SCAN's bands or a semimetal's gap on the k-mesh. They aren't statistical, and leave out the method's own error."}, "search": ["the learned potential PET-MAD, with D3's dispersion, relaxed 32 placings, and has a work of separation of 0.70 J/m² for this one", "GeSb₂Te₄ ends, before relaxing and in one cell of its face, in Te, Sb at 1.7 Å", "IrO₂ ends, before relaxing and in one cell of its face, in O, Ir₂O₂ at 1.2 Å, O at 2.4 Å"], "other_endings": [], "bonding": "shortest distance across 2.04 Å (O–Sb, the film's atom first); contacts within 1.17 times their covalent radii and 0.7 Å of both atoms' shortest: O–Sb 1.1 per nm² at 2.04 Å, Ir–Te 4.2 per nm² at 2.68–2.89 Å", "structure": {"cell_A": [[-8.52, 0.0, 0.0], [2.13, -11.067, 0.0], [0.0, 0.0, 51.84]], "symbols": "Te Sb Te Ge Te Sb Te Te Sb Te Ge Te Sb Te Te Sb Te Ge Te Sb Te Te Sb Te Ge Te Sb Te Te Sb Te Ge Te Sb Te Te Sb Te Ge Te Sb Te Te Sb Te Ge Te Sb Te Te Sb Te Ge Te Sb Te Te Sb Te Ge Te Sb Te Te Sb Te Ge Te Sb Te Te Sb Te Ge Te Sb Te Te Sb Te Ge Te Sb Te O Ir Ir O O O O Ir Ir O O O O Ir Ir O O O O Ir Ir O O O O Ir Ir O O O O Ir Ir O O O O Ir Ir O O O O Ir Ir O O O O Ir Ir O O O O Ir Ir O O O O Ir Ir O O O O Ir Ir O O O O Ir Ir O O O O Ir Ir O O O O Ir Ir O O O O Ir Ir O O O O Ir Ir O O O O Ir Ir O O O O Ir Ir O O O O Ir Ir O O O", "substrate_atoms": 84, "positions_from_the_learned_potential_A": [[-4.26, -4.92, 6.75], [-2.12, -6.15, 8.45], [-4.26, -7.38, 10.46], [-4.26, -4.92, 12.12], [-2.13, -6.15, 13.81], [-2.13, -3.69, 15.81], [-4.26, -4.92, 17.51], [-2.13, -6.15, 20.47], [-4.26, -7.38, 22.17], [-4.26, -4.92, 24.18], [-2.13, -6.15, 25.87], [-2.16, -3.64, 27.44], [-4.26, -4.93, 29.53], [-2.4, -6.06, 31.5], [-6.39, -1.23, 6.75], [-4.25, -2.46, 8.45], [-6.39, -3.69, 10.46], [-6.39, -1.23, 12.12], [-4.26, -2.46, 13.81], [-4.26, -0.0, 15.81], [-6.39, -1.23, 17.51], [-4.26, -2.46, 20.47], [-6.39, -3.69, 22.17], [-6.39, -1.23, 24.18], [-4.26, -2.46, 25.87], [-2.04, -10.98, 27.53], [-6.3, -1.25, 29.53], [-4.52, -2.78, 31.46], [0.0, -4.92, 6.75], [-6.38, -6.15, 8.45], [0.0, -7.38, 10.46], [0.0, -4.92, 12.12], [-6.39, -6.15, 13.81], [-6.39, -3.69, 15.81], [0.0, -4.92, 17.51], [-6.39, -6.15, 20.47], [0.0, -7.38, 22.17], [0.0, -4.92, 24.18], [-6.39, -6.15, 25.87], [-6.46, -3.74, 27.51], [0.03, -4.93, 29.48], [-6.38, -6.22, 30.93], [-2.13, -1.23, 6.75], [0.01, -2.46, 8.45], [-2.13, -3.69, 10.46], [-2.13, -1.23, 12.12], [-0.0, -2.46, 13.81], [-0.0, -0.0, 15.81], [-2.13, -1.23, 17.51], [0.0, -2.46, 20.47], [-2.13, -3.69, 22.17], [-2.13, -1.23, 24.18], [0.0, -2.46, 25.87], [-0.06, -0.15, 27.61], [-1.9, -1.2, 29.98], [0.38, -2.25, 31.49], [-2.13, -8.61, 6.75], [0.01, -9.84, 8.45], [-2.13, -11.06, 10.46], [-2.13, -8.61, 12.12], [-0.0, -9.84, 13.81], [-0.0, -7.38, 15.81], [-2.13, -8.61, 17.51], [0.0, -9.84, 20.47], [-2.13, -11.07, 22.17], [-2.13, -8.61, 24.18], [0.0, -9.84, 25.87], [-0.02, -7.25, 27.47], [-2.24, -8.59, 29.47], [0.4, -9.82, 31.57], [-6.39, -8.61, 6.75], [-4.25, -9.84, 8.45], [-6.39, -11.06, 10.46], [-6.39, -8.61, 12.12], [-4.26, -9.84, 13.81], [-4.26, -7.38, 15.81], [-6.39, -8.61, 17.51], [-4.26, -9.84, 20.47], [-6.39, -11.07, 22.17], [-6.39, -8.61, 24.18], [-4.26, -9.84, 25.87], [-4.17, -7.45, 27.52], [-6.41, -8.67, 29.42], [-4.32, -9.83, 30.98], [-3.13, -5.7, 45.09], [-5.17, -7.81, 43.81], [-1.97, -6.71, 43.91], [-3.26, -8.09, 43.74], [-4.94, -9.73, 44.12], [-2.99, -5.56, 42.63], [-5.32, -7.96, 41.9], [-3.1, -5.66, 40.67], [-4.18, -8.99, 40.67], [-5.46, -10.37, 40.6], [-2.89, -7.6, 40.75], [-5.24, -7.87, 39.42], [-3.11, -5.66, 38.7], [-5.24, -7.88, 37.47], [-2.06, -6.76, 37.46], [-3.33, -8.15, 37.46], [-5.01, -9.81, 37.48], [-3.14, -5.66, 36.19], [-5.24, -7.88, 35.54], [-3.09, -5.69, 34.14], [-4.19, -8.99, 34.28], [-5.47, -10.38, 34.06], [-2.89, -7.62, 34.3], [-5.24, -7.88, 33.04], [-5.26, -3.48, 45.09], [-7.3, -5.59, 43.81], [-4.1, -4.5, 43.91], [-5.39, -5.88, 43.74], [-7.07, -7.52, 44.12], [-5.12, -3.35, 42.63], [1.07, -5.74, 41.9], [-5.23, -3.45, 40.67], [-6.31, -6.77, 40.67], [0.93, -8.16, 40.6], [-5.02, -5.39, 40.75], [-7.37, -5.66, 39.42], [-5.24, -3.45, 38.7], [-7.37, -5.66, 37.47], [-4.18, -4.56, 37.44], [-5.46, -5.94, 37.46], [1.38, -7.6, 37.47], [-5.27, -3.49, 36.16], [-7.35, -5.65, 35.53], [-5.21, -3.44, 34.1], [-6.29, -6.77, 34.28], [0.93, -8.15, 34.27], [-5.0, -5.39, 34.07], [1.08, -5.73, 33.07], [-1.0, -7.91, 45.09], [-3.04, -10.02, 43.81], [0.16, -8.92, 43.91], [-1.13, -10.3, 43.74], [-4.94, -0.88, 44.12], [-0.86, -7.77, 42.63], [-3.19, -10.17, 41.9], [-0.97, -7.87, 40.67], [-4.18, -0.13, 40.67], [-5.46, -1.52, 40.6], [-0.76, -9.82, 40.75], [-3.11, -10.09, 39.42], [-0.98, -7.88, 38.7], [-3.1, -10.09, 37.47], [0.1, -8.99, 37.46], [-1.19, -10.37, 37.45], [-5.01, -0.96, 37.47], [-0.97, -7.87, 36.26], [-3.14, -10.12, 35.54], [-0.98, -7.89, 34.33], [-4.19, -0.14, 34.28], [-5.48, -1.51, 34.12], [-0.77, -9.82, 34.38], [-3.01, -10.01, 33.05], [1.13, -10.12, 45.09], [-3.04, -1.17, 43.81], [-8.36, -0.07, 43.91], [-1.13, -1.45, 43.74], [-2.81, -3.09, 44.12], [1.27, -9.99, 42.63], [-3.19, -1.32, 41.9], [1.16, -10.09, 40.67], [-2.05, -2.35, 40.67], [-3.33, -3.73, 40.6], [-0.76, -0.96, 40.75], [-3.11, -1.23, 39.42], [1.15, -10.09, 38.7], [-3.1, -1.24, 37.47], [-8.42, -0.13, 37.44], [-1.19, -1.51, 37.45], [-2.89, -3.18, 37.46], [1.2, -10.07, 36.19], [-3.14, -1.27, 35.53], [1.13, -10.09, 34.17], [-2.06, -2.34, 34.26], [-3.3, -3.75, 34.14], [-0.79, -0.95, 34.21], [-3.1, -1.19, 33.02], [-7.39, -1.27, 45.09], [-0.91, -3.38, 43.81], [-6.23, -2.28, 43.91], [-7.52, -3.66, 43.74], [-0.68, -5.31, 44.12], [-7.25, -1.13, 42.63], [-1.06, -3.53, 41.9], [-7.36, -1.23, 40.67], [0.08, -4.56, 40.67], [-1.2, -5.94, 40.6], [-7.15, -3.17, 40.75], [-0.98, -3.45, 39.42], [-7.37, -1.24, 38.7], [-0.98, -3.44, 37.47], [-6.3, -2.34, 37.43], [-7.59, -3.72, 37.45], [-0.77, -5.38, 37.46], [-7.32, -1.19, 36.17], [-0.98, -3.43, 35.53], [-7.41, -1.26, 34.13], [0.09, -4.56, 34.28], [-1.19, -5.95, 34.32], [-7.13, -3.19, 34.17], [-0.99, -3.45, 33.01]], "relaxed_positions_A": [[-4.26, -4.92, 6.75], [-2.12, -6.15, 8.45], [-4.26, -7.38, 10.46], [-4.26, -4.92, 12.12], [-2.13, -6.15, 13.81], [-2.13, -3.69, 15.81], [-4.26, -4.92, 17.51], [-2.13, -6.15, 20.47], [-4.26, -7.38, 22.17], [-4.26, -4.92, 24.18], [-2.13, -6.15, 25.87], [-2.15, -3.65, 27.46], [-4.23, -4.98, 29.64], [-2.37, -6.1, 31.56], [-6.39, -1.23, 6.75], [-4.25, -2.46, 8.45], [-6.39, -3.69, 10.46], [-6.39, -1.23, 12.12], [-4.26, -2.46, 13.81], [-4.26, 0.0, 15.81], [-6.39, -1.23, 17.51], [-4.26, -2.46, 20.47], [-6.39, -3.69, 22.17], [-6.39, -1.23, 24.18], [-4.26, -2.46, 25.87], [-2.04, -10.99, 27.58], [-6.61, -1.08, 29.39], [-4.95, -2.98, 31.56], [0.0, -4.92, 6.75], [-6.38, -6.15, 8.45], [0.0, -7.38, 10.46], [0.0, -4.92, 12.12], [-6.39, -6.15, 13.81], [-6.39, -3.69, 15.81], [0.0, -4.92, 17.51], [-6.39, -6.15, 20.47], [0.0, -7.38, 22.17], [0.0, -4.92, 24.18], [-6.39, -6.15, 25.87], [-6.44, -3.76, 27.54], [0.06, -4.91, 29.45], [-6.39, -6.29, 30.95], [-2.13, -1.23, 6.75], [0.01, -2.46, 8.45], [-2.13, -3.69, 10.46], [-2.13, -1.23, 12.12], [0.0, -2.46, 13.81], [0.0, 0.0, 15.81], [-2.13, -1.23, 17.51], [0.0, -2.46, 20.47], [-2.13, -3.69, 22.17], [-2.13, -1.23, 24.18], [0.0, -2.46, 25.87], [-0.06, -0.13, 27.49], [-2.46, -1.13, 31.08], [0.3, -2.16, 31.59], [-2.13, -8.61, 6.75], [0.01, -9.84, 8.45], [-2.13, -11.06, 10.46], [-2.13, -8.61, 12.12], [0.0, -9.84, 13.81], [0.0, -7.38, 15.81], [-2.13, -8.61, 17.51], [0.0, -9.84, 20.47], [-2.13, -11.07, 22.17], [-2.13, -8.61, 24.18], [0.0, -9.84, 25.87], [-0.02, -7.26, 27.5], [-2.31, -8.61, 29.45], [0.37, -9.47, 31.78], [-6.39, -8.61, 6.75], [-4.25, -9.84, 8.45], [-6.39, -11.06, 10.46], [-6.39, -8.61, 12.12], [-4.26, -9.84, 13.81], [-4.26, -7.38, 15.81], [-6.39, -8.61, 17.51], [-4.26, -9.84, 20.47], [-6.39, -11.07, 22.17], [-6.39, -8.61, 24.18], [-4.26, -9.84, 25.87], [-4.21, -7.44, 27.57], [-6.44, -8.68, 29.41], [-4.37, -9.82, 31.02], [-3.1, -5.73, 45.18], [-5.14, -7.84, 43.91], [-1.94, -6.74, 44.0], [-3.23, -8.12, 43.83], [-4.91, -9.76, 44.21], [-2.96, -5.59, 42.72], [-5.29, -7.99, 41.99], [-3.07, -5.69, 40.77], [-4.15, -9.02, 40.76], [-5.43, -10.4, 40.69], [-2.86, -7.63, 40.84], [-5.21, -7.91, 39.51], [-3.08, -5.69, 38.8], [-5.21, -7.91, 37.55], [-2.03, -6.79, 37.54], [-3.3, -8.19, 37.54], [-4.99, -9.85, 37.55], [-3.1, -5.7, 36.26], [-5.19, -7.91, 35.6], [-3.06, -5.71, 34.22], [-4.15, -9.02, 34.33], [-5.44, -10.4, 34.17], [-2.85, -7.65, 34.34], [-5.21, -7.9, 33.12], [-5.23, -3.51, 45.18], [-7.27, -5.62, 43.91], [-4.07, -4.53, 44.0], [-5.36, -5.91, 43.83], [-7.04, -7.55, 44.21], [-5.09, -3.38, 42.72], [1.1, -5.77, 41.99], [-5.2, -3.48, 40.77], [-6.28, -6.8, 40.76], [0.96, -8.19, 40.69], [-4.99, -5.42, 40.84], [-7.34, -5.69, 39.51], [-5.21, -3.48, 38.8], [-7.34, -5.69, 37.55], [-4.15, -4.59, 37.52], [-5.43, -5.97, 37.55], [1.4, -7.63, 37.55], [-5.22, -3.5, 36.25], [-7.31, -5.68, 35.61], [-5.19, -3.47, 34.19], [-6.25, -6.79, 34.36], [0.98, -8.16, 34.45], [-4.97, -5.42, 34.19], [1.12, -5.73, 33.17], [-0.98, -7.94, 45.18], [-3.01, -10.05, 43.91], [0.19, -8.95, 44.0], [-1.1, -10.33, 43.83], [-4.91, -0.91, 44.21], [-0.83, -7.8, 42.72], [-3.16, -10.2, 41.99], [-0.94, -7.9, 40.77], [-4.15, -0.16, 40.76], [-5.43, -1.55, 40.69], [-0.73, -9.85, 40.84], [-3.08, -10.12, 39.51], [-0.95, -7.91, 38.8], [-3.08, -10.13, 37.55], [0.12, -9.02, 37.55], [-1.17, -10.41, 37.54], [-4.99, -1.0, 37.54], [-0.95, -7.9, 36.33], [-3.12, -10.16, 35.59], [-0.94, -7.92, 34.41], [-4.16, -0.15, 34.35], [-5.45, -1.53, 34.2], [-0.74, -9.85, 34.5], [-2.98, -10.04, 33.12], [1.15, -10.15, 45.18], [-3.01, -1.2, 43.91], [-8.33, -0.1, 44.0], [-1.1, -1.48, 43.83], [-2.78, -3.12, 44.21], [1.3, -10.02, 42.72], [-3.16, -1.35, 41.99], [1.19, -10.12, 40.77], [-2.02, -2.38, 40.76], [-3.3, -3.76, 40.69], [-0.73, -0.99, 40.84], [-3.08, -1.26, 39.51], [1.18, -10.12, 38.8], [-3.08, -1.27, 37.54], [-8.4, -0.16, 37.53], [-1.17, -1.54, 37.54], [-2.86, -3.2, 37.54], [1.21, -10.13, 36.3], [-3.12, -1.3, 35.59], [1.17, -10.1, 34.29], [-2.01, -2.39, 34.36], [-3.28, -3.77, 34.24], [-0.76, -0.98, 34.32], [-3.0, -1.23, 33.05], [-7.36, -1.3, 45.18], [-0.88, -3.41, 43.91], [-6.2, -2.31, 44.0], [-7.49, -3.69, 43.83], [-0.65, -5.34, 44.21], [-7.22, -1.16, 42.72], [-1.03, -3.56, 41.99], [-7.33, -1.26, 40.77], [0.11, -4.59, 40.76], [-1.17, -5.97, 40.69], [-7.12, -3.21, 40.84], [-0.95, -3.48, 39.51], [-7.34, -1.27, 38.8], [-0.96, -3.48, 37.55], [-6.27, -2.38, 37.52], [-7.56, -3.76, 37.54], [-0.73, -5.41, 37.55], [-7.31, -1.24, 36.25], [-0.96, -3.47, 35.61], [-7.37, -1.29, 34.21], [0.12, -4.59, 34.38], [-1.15, -5.98, 34.38], [-7.11, -3.22, 34.28], [-0.96, -3.51, 33.11]], "largest_force_eV_per_A": 0.058}, "notes_on_the_results": {"warnings": ["Spin–orbit coupling may close or invert GeSb₂Te₄'s gap, so its edges may be out by a few tenths of an eV.", "The Fermi level has reached r²SCAN's own valence band, whose carriers hold it back, so the barriers are less sure. The edges are read just behind the relaxed atoms.", "The joined cell has rearranged, moving an atom of Sb in GeSb₂Te₄ by 1.6 Å, and another search could end elsewhere.", "The crystals have begun to react or mix, and the values include that. These atoms have lost at least half of their shortest bonds to their own crystal, and are bonded to the other: 1 Sb of GeSb₂Te₄ (from Te to O).", "The comparison with measurements had no search of the whole zone, and took every spin–orbit shift from r²SCAN, so it doesn't test how the edges of GeSb₂Te₄ are found here."]}, "run_times": ["structure search with the learned potential PET-MAD and D3 (204 atoms): 537 s on 16 vCPUs (AMD EPYC).", "r²SCAN+rVV10 potentials and edges of a bulk crystal in our DFT code (7 atoms): 18 s on 16 vCPUs (Intel Xeon).", "HSE06 band edges of a bulk crystal in our DFT code (7 atoms): 31 s on 16 vCPUs (AMD EPYC).", "r²SCAN+rVV10 relaxation of a slab in our DFT code, 3 runs (84 to 204 atoms): 126 to 1,143 s each on 16 vCPUs (Intel Xeon).", "r²SCAN+rVV10 single point of a slab in our DFT code (204 atoms): 470 s on 60 vCPUs (Intel Xeon).", "r²SCAN+rVV10 single point of a slab in our DFT code, 2 runs (84 to 120 atoms): 115 to 218 s each on 16 vCPUs (AMD EPYC).", "HSE06 band edges of GeSb₂Te₄, at listed points and over the zone, in our DFT code (7 atoms): 35 s on 16 vCPUs (Intel Xeon).", "HSE06 band edges of GeSb₂Te₄ over the zone, without and with spin–orbit coupling, each started from r²SCAN, in our DFT code (7 atoms): 131 s on 16 vCPUs (Intel Xeon)."]}